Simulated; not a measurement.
{"material": "R3c LiTaO₃(11-20) on Fd-3m La₂Hf₂O₇(110)", "family": "junctions of semiconductors and insulators", "design": {"substrate": "La2Hf2O7", "film": "LiTaO3", "fit": 1}, "method": "One abrupt interface between two stoichiometric slabs in vacuum, at 0 K, with the film strained to the substrate. Indices are on the axes of each space group's standard setting. Each crystal was relaxed beforehand in r²SCAN+rVV10 in VASP. The learned potential PET-MAD ranked its faces and endings, and with D3 chose the arrangement, and but for magnetic metals and some other magnets set the film's thinning and inner displacements and each slab's far face, which DFT holds as they are. r²SCAN+rVV10 in our DFT code (PAW, 480 eV, dipole correction) relaxed up to 6 Å on each side of the interface, and the same atoms of each slab alone, for up to three pairs of endings. The values are those of the pair with the highest work of separation less the cost of its two cuts, which is the potential's less what the bare slabs gain in DFT. Band edges are those of the unstrained bulk crystals in HSE06, plus any spin–orbit shift from r²SCAN in VASP, lined up by the atoms' potentials in each slab's middle, and followed to the interface along any field there.", "check_against_measurements": {"summary": "The valence offsets were compared with published measurements on 103 pairs, whatever face was measured, and the conduction offsets on 40, many of them derived from measured gaps. They were 0.91 and 0.93 eV off (root mean square). Half of the valence offsets were within 0.38 eV, but 19 missed by over 1 eV, and the worst by 3.9 eV. Sorted afterwards, those with a face that is said to be made neutral by a partly filled plane, or with a warning of a field, did no better than predicting no change, and those with a gap of over 6 eV were about 1.2 eV off. The work and the dipole are unchecked. About a fifth of the library was added after this comparison: most of its magnets, ordered alloys and semimetals, every crystal of over 24 atoms, and those with Pr, Nd or a noble gas.", "properties": {"valence offset": {"bar": "missed, with a mean error in a change of 0.92 eV, against a bar of 0.35 and 1.76 for predicting no change", "least_change_taken_as_resolved": "0.95 eV"}, "conduction offset": {"bar": "missed, with a mean error in a change of 0.70 eV, against a bar of 0.35 and 1.42 for predicting no change", "least_change_taken_as_resolved": "0.95 eV"}}}, "known_limit": "Our DFT code often warns that a k-mesh, which is shifted off Γ, lacks the crystal's symmetry. For 107 bulk crystals with that warning, the HSE06 gaps were within 0.1 eV of VASP's. Its effect on the slabs is untested.", "warnings": ["Nothing tests how far the two crystals would react in time, or whether this interface could be grown. Other faces, endings or oxygen contents can give very different values."], "caution": "Some of these results are doubtful; see the notes after them.", "substrate": {"formula": "La2Hf2O7", "space_group": "Fd-3m", "lattice_lengths_A": [10.736, 10.736, 10.736], "face": "(110)", "cells_in_the_ending": 1, "outer_planes_before_relaxing": "O₂, LaHf at 0.3 Å, O₂ at 0.7 Å, La₂Hf₂O₆ at 2.2 Å (the cut goes through a plane of O₄, and leaves it partly filled, with O₂)", "on_the_relaxed_bare_face": "each element's outermost atom lies at a depth of 0.0 Å for O, 0.2 Å for La and 0.3 Å for Hf", "hse06_gap_eV": 5.9, "r2scan_rvv10_gap_without_spin_orbit_coupling_eV": 4.76, "spin_orbit_coupling_included": true, "bare_ionisation_energy_eV": 6.66, "bare_electron_affinity_eV": 0.76}, "film": {"formula": "LiTaO3", "space_group": "R3c", "lattice_lengths_A": [5.113, 5.113, 13.757], "face": "(11-20)", "cells_in_the_ending": 1, "outer_planes_before_relaxing": "O, O at 0.7 Å, O at 1.0 Å, Li₂Ta₂ at 1.6 Å (the cut goes through a plane of O₃, and leaves it partly filled, with O)", "on_the_relaxed_bare_face": "each element's outermost atom lies at a depth of 0.0 Å for Li, 0.3 Å for O and 1.6 Å for Ta", "note": "The lattice lengths are the unstrained crystal's, and the bare levels the strained film's.", "hse06_gap_eV": 5.24, "r2scan_rvv10_gap_without_spin_orbit_coupling_eV": 4.32, "spin_orbit_coupling_included": true, "bare_ionisation_energy_eV": 8.19, "bare_electron_affinity_eV": 2.95}, "fit": "2 cells of LiTaO₃(11-20) on 1 of La₂Hf₂O₇(110), with [2-201] along [1-10], in 81.5 Å² and 270 atoms; the film is strained by +5.0% and −4.4% in the plane and +0.6% along its normal", "values": {"valence_offset_eV": -0.6, "conduction_offset_eV": -1.26, "work_of_separation_J_per_m2": 1.61, "shortest_distance_across_A": 1.94, "interface_dipole_eV": 0.93, "alignment": "staggered (type II), with the lower conduction edge in LiTaO₃ and the higher valence edge in La₂Hf₂O₇"}, "standard_errors": {}, "definitions": {"valence_offset_eV": "The film's valence edge less the substrate's.", "conduction_offset_eV": "The film's conduction edge less the substrate's.", "work_of_separation_J_per_m2": "The energy to part the interface into two relaxed slabs, with the film still strained.", "shortest_distance_across_A": "The shortest distance between an atom of the substrate and one of the film.", "interface_dipole_eV": "How far joining raises the film's levels against the substrate's, from where a common vacuum level puts them."}, "search": ["the learned potential PET-MAD, with D3's dispersion, relaxed 32 placings of 2 pairs of endings, and has a work of separation of 1.69 J/m² for this one", "La₂Hf₂O₇ ends, before relaxing and in one cell of its face, in O₂, LaHf at 0.3 Å, O₂ at 0.7 Å, La₂Hf₂O₆ at 2.2 Å (the cut goes through a plane of O₄, and leaves it partly filled, with O₂)", "LiTaO₃ ends, before relaxing and in one cell of its face, in O, O at 0.7 Å, O at 1.0 Å, Li₂Ta₂ at 1.6 Å (the cut goes through a plane of O₃, and leaves it partly filled, with O)"], "other_endings": ["in the same DFT with LiTaO₃ ending in O₂, O at 0.3 Å, Li₂Ta₂ at 1.0 Å, O₂ at 1.8 Å, which ranks 0.27 J/m² behind: valence offset −0.56 eV, conduction offset −1.22 eV, dipole +1.05 eV and work of separation 1.37 J/m², with a bare ionisation energy of 8.26 eV for LiTaO₃ and Ta–O nearest across (its joined cell's furthest atom, of O, moved 1.30 Å; less sure, for a field in a slab and a rearranged joined cell)"], "bonding": "shortest distance across 1.94 Å (Ta–O, the film's atom first); contacts within 1.17 times their covalent radii and 0.7 Å of both atoms' shortest: Ta–O 3.7 per nm² at 1.94–2.15 Å, Li–O 2.5 per nm² at 2.04–2.23 Å, O–Hf 3.7 per nm² at 2.27–2.36 Å, O–La 6.1 per nm² at 2.50–3.15 Å, Li–Hf 1.2 per nm² at 2.68 Å, Li–La 1.2 per nm² at 2.83 Å", "structure": {"cell_A": [[7.592, 0.0, 0.0], [0.0, 10.736, 0.0], [0.0, 0.0, 53.76]], "symbols": "O O La Hf O O La La Hf Hf O O O O O O O O O O La La Hf Hf O O O O La La Hf Hf O O O O O O O O O O La La Hf Hf O O O O La La Hf Hf O O O O O O O O O O La La Hf Hf O O O O La La Hf Hf O O O O O O O O O O La La Hf Hf O O O O La La Hf Hf O O O O O O O O La Hf O O O O O Li Li Ta Ta O O O O O O Li Li Ta Ta O O O O O O Li Li Ta Ta O O O O O O Li Li Ta Ta O O O O O O Li Li Ta Ta O O O O O O Li Li Ta Ta O O O O O O Li Li Ta Ta O O O O O O Li Li Ta Ta O O O O O O Li Li Ta Ta O O O O O O Li Li Ta Ta O O O O O O Li Li Ta Ta O O O O O O Li Li Ta Ta O O O O O O Li Li Ta Ta O O O O O O Li Li Ta Ta O O O O O O Li Li Ta Ta O O O O O O Li Li Ta Ta O O O", "substrate_atoms": 110, "positions_from_the_learned_potential_A": [[5.9, 8.11, 6.91], [1.69, 8.11, 6.91], [3.79, 9.57, 7.12], [7.59, 9.23, 7.25], [1.48, 0.01, 7.47], [6.12, 0.01, 7.47], [1.92, 6.7, 8.88], [5.67, 6.7, 8.88], [1.8, 1.2, 9.07], [5.79, 1.2, 9.07], [3.79, 8.3, 8.93], [0.0, 5.51, 9.02], [0.0, 2.12, 9.0], [3.8, 0.72, 8.75], [0.0, 8.55, 9.06], [3.8, 5.18, 8.99], [1.58, 10.7, 10.57], [2.26, 2.7, 10.43], [5.34, 2.7, 10.43], [6.01, 10.7, 10.57], [7.59, 4.04, 10.73], [3.8, 9.26, 10.97], [7.59, 9.32, 10.96], [3.79, 4.1, 10.76], [6.01, 8.07, 11.24], [5.35, 5.36, 11.26], [2.24, 5.36, 11.26], [1.58, 8.07, 11.25], [5.69, 1.34, 12.78], [1.9, 1.34, 12.78], [5.69, 6.71, 12.78], [1.9, 6.71, 12.78], [7.59, 2.68, 12.78], [3.8, 10.74, 12.78], [3.8, 7.57, 12.78], [0.0, 5.85, 12.78], [3.8, 3.16, 12.78], [0.0, 10.26, 12.78], [5.35, 5.37, 14.34], [6.03, 8.05, 14.34], [1.56, 8.05, 14.34], [2.24, 5.37, 14.34], [3.8, 9.39, 14.68], [0.0, 4.03, 14.68], [3.8, 4.03, 14.68], [0.0, 9.39, 14.68], [2.24, 2.68, 15.02], [1.56, 10.74, 15.02], [6.03, 10.74, 15.02], [5.35, 2.68, 15.02], [1.9, 6.71, 16.58], [5.69, 6.71, 16.58], [1.9, 1.34, 16.58], [5.69, 1.34, 16.58], [3.8, 8.05, 16.58], [0.0, 5.37, 16.58], [0.0, 2.2, 16.58], [3.8, 0.48, 16.58], [0.0, 8.53, 16.58], [3.8, 4.89, 16.58], [1.56, 0.0, 18.13], [2.24, 2.68, 18.13], [5.35, 2.68, 18.13], [6.03, 0.0, 18.13], [0.0, 4.03, 18.47], [3.8, 9.39, 18.47], [0.0, 9.39, 18.47], [3.8, 4.03, 18.47], [6.03, 8.05, 18.81], [5.35, 5.37, 18.81], [2.24, 5.37, 18.81], [1.56, 8.05, 18.81], [5.72, 1.34, 20.37], [1.95, 1.38, 20.35], [5.7, 6.71, 20.37], [1.89, 6.7, 20.38], [0.01, 2.68, 20.36], [3.85, 10.72, 20.37], [3.78, 7.55, 20.35], [7.59, 5.85, 20.35], [3.83, 3.17, 20.4], [7.55, 10.26, 20.35], [5.38, 5.39, 21.94], [6.02, 8.21, 21.73], [1.6, 8.07, 21.96], [2.21, 5.35, 21.9], [3.83, 9.3, 22.26], [0.02, 4.01, 22.34], [3.79, 4.09, 22.36], [0.02, 9.39, 22.23], [2.26, 2.71, 22.68], [1.62, 0.1, 22.37], [6.19, 0.08, 22.75], [5.37, 2.76, 22.78], [1.92, 6.56, 24.2], [5.62, 6.48, 24.3], [1.9, 1.22, 24.04], [5.72, 1.4, 24.22], [3.83, 8.13, 24.27], [0.03, 5.28, 24.15], [0.07, 2.07, 24.33], [3.85, 0.47, 24.07], [7.31, 8.3, 24.03], [3.74, 5.07, 24.13], [1.51, 10.13, 24.86], [5.92, 10.63, 25.78], [3.6, 9.62, 25.94], [7.52, 9.3, 25.72], [6.11, 8.03, 26.54], [1.41, 8.02, 26.41], [6.22, 2.21, 46.85], [1.79, 2.34, 46.77], [3.98, 9.62, 46.52], [4.12, 0.87, 45.71], [0.24, 1.22, 46.14], [5.75, 9.04, 45.95], [2.03, 9.23, 45.88], [0.1, 9.8, 45.95], [2.42, 0.39, 44.9], [5.05, 2.58, 44.59], [5.47, 10.58, 44.43], [2.24, 3.13, 44.18], [0.07, 1.55, 43.91], [0.4, 3.55, 43.03], [4.18, 3.77, 43.26], [2.06, 1.25, 43.27], [5.88, 1.28, 43.27], [3.85, 1.35, 42.64], [6.19, 3.08, 42.28], [1.4, 10.51, 42.23], [1.47, 2.47, 41.69], [6.16, 0.4, 41.61], [3.86, 9.47, 41.3], [4.15, 0.99, 40.65], [0.36, 0.99, 40.68], [5.86, 9.36, 40.65], [2.06, 9.36, 40.68], [0.07, 9.47, 40.03], [2.38, 0.4, 39.74], [5.24, 2.46, 39.64], [5.24, 10.51, 39.11], [2.38, 3.08, 39.01], [0.07, 1.42, 38.73], [0.36, 3.68, 38.08], [4.15, 3.67, 38.11], [2.06, 1.31, 38.08], [5.86, 1.31, 38.11], [3.86, 1.42, 37.46], [6.17, 3.08, 37.17], [1.45, 10.52, 37.07], [1.45, 2.46, 36.54], [6.17, 0.4, 36.44], [3.86, 9.47, 36.15], [4.15, 0.99, 35.5], [0.36, 0.99, 35.54], [5.86, 9.36, 35.51], [2.06, 9.36, 35.54], [0.07, 9.47, 34.89], [2.38, 0.4, 34.6], [5.24, 2.46, 34.5], [5.24, 10.51, 33.97], [2.38, 3.08, 33.87], [0.07, 1.42, 33.58], [0.36, 3.68, 32.93], [4.15, 3.67, 32.97], [2.06, 1.31, 32.94], [5.86, 1.31, 32.96], [3.86, 1.42, 32.31], [6.18, 3.03, 31.97], [1.4, 10.51, 31.97], [1.44, 2.42, 31.37], [6.09, 0.43, 31.25], [3.85, 9.55, 30.92], [4.18, 1.12, 30.23], [0.33, 0.9, 30.72], [5.82, 9.37, 30.4], [2.01, 9.38, 30.44], [0.03, 9.55, 29.89], [2.14, 0.41, 29.37], [5.59, 2.28, 29.14], [5.14, 10.45, 28.53], [2.5, 2.98, 28.71], [0.04, 2.44, 27.53], [0.09, 4.3, 25.98], [4.82, 3.88, 27.16], [1.64, 1.5, 27.86], [6.12, 1.13, 27.55], [5.25, 2.2, 26.27], [2.55, 1.29, 26.28], [0.23, 10.69, 27.47], [6.22, 7.57, 46.85], [1.79, 7.71, 46.77], [3.98, 4.25, 46.52], [4.12, 6.24, 45.71], [0.24, 6.59, 46.14], [5.75, 3.68, 45.95], [2.03, 3.86, 45.88], [0.1, 4.44, 45.95], [2.42, 5.76, 44.9], [5.05, 7.95, 44.59], [5.47, 5.21, 44.43], [2.24, 8.5, 44.18], [0.07, 6.92, 43.91], [0.4, 8.92, 43.03], [4.18, 9.14, 43.26], [2.06, 6.62, 43.27], [5.88, 6.65, 43.27], [3.85, 6.72, 42.64], [6.19, 8.45, 42.28], [1.4, 5.14, 42.23], [1.47, 7.83, 41.69], [6.16, 5.77, 41.61], [3.86, 4.1, 41.3], [4.15, 6.36, 40.65], [0.36, 6.36, 40.68], [5.86, 3.99, 40.65], [2.06, 3.99, 40.68], [0.07, 4.1, 40.03], [2.38, 5.76, 39.74], [5.24, 7.83, 39.64], [5.24, 5.15, 39.11], [2.38, 8.45, 39.01], [0.07, 6.78, 38.73], [0.36, 9.05, 38.08], [4.15, 9.04, 38.11], [2.06, 6.68, 38.08], [5.86, 6.68, 38.11], [3.86, 6.79, 37.46], [6.17, 8.45, 37.17], [1.45, 5.15, 37.07], [1.45, 7.83, 36.54], [6.17, 5.77, 36.44], [3.86, 4.1, 36.15], [4.15, 6.36, 35.5], [0.36, 6.36, 35.54], [5.86, 3.99, 35.51], [2.06, 3.99, 35.54], [0.07, 4.1, 34.89], [2.38, 5.76, 34.6], [5.24, 7.83, 34.5], [5.24, 5.15, 33.97], [2.38, 8.45, 33.87], [0.07, 6.78, 33.58], [0.36, 9.05, 32.93], [4.15, 9.04, 32.97], [2.06, 6.68, 32.94], [5.86, 6.68, 32.96], [3.86, 6.79, 32.31], [6.13, 8.49, 32.04], [1.53, 5.12, 31.92], [1.41, 7.83, 31.4], [6.15, 5.7, 31.33], [3.9, 3.96, 30.96], [4.24, 6.21, 30.39], [0.31, 6.25, 30.4], [5.91, 3.89, 30.26], [2.11, 3.97, 30.36], [0.12, 4.14, 29.81], [2.38, 5.7, 29.41], [5.39, 7.77, 29.44], [5.15, 5.07, 28.88], [2.26, 8.48, 28.8], [0.08, 6.76, 28.41], [0.43, 8.75, 28.3], [4.05, 8.58, 28.56], [2.02, 6.57, 27.72], [5.86, 6.54, 27.77], [3.87, 7.05, 27.31], [1.73, 5.27, 26.48], [6.02, 5.27, 26.42]], "relaxed_positions_A": [[5.9, 8.11, 6.91], [1.69, 8.11, 6.91], [3.79, 9.57, 7.12], [7.59, 9.23, 7.25], [1.48, 0.01, 7.47], [6.12, 0.01, 7.47], [1.92, 6.7, 8.88], [5.67, 6.7, 8.88], [1.8, 1.2, 9.07], [5.79, 1.2, 9.07], [3.79, 8.3, 8.93], [0.0, 5.51, 9.02], [0.0, 2.12, 9.0], [3.8, 0.72, 8.75], [0.0, 8.55, 9.06], [3.8, 5.18, 8.99], [1.58, 10.7, 10.57], [2.26, 2.7, 10.43], [5.34, 2.7, 10.43], [6.01, 10.7, 10.57], [7.59, 4.04, 10.73], [3.8, 9.26, 10.97], [7.59, 9.32, 10.96], [3.79, 4.1, 10.76], [6.01, 8.07, 11.24], [5.35, 5.36, 11.26], [2.24, 5.36, 11.26], [1.58, 8.07, 11.25], [5.69, 1.34, 12.78], [1.9, 1.34, 12.78], [5.69, 6.71, 12.78], [1.9, 6.71, 12.78], [7.59, 2.68, 12.78], [3.8, 10.74, 12.78], [3.8, 7.57, 12.78], [0.0, 5.85, 12.78], [3.8, 3.16, 12.78], [0.0, 10.26, 12.78], [5.35, 5.37, 14.34], [6.03, 8.05, 14.34], [1.56, 8.05, 14.34], [2.24, 5.37, 14.34], [3.8, 9.39, 14.68], [0.0, 4.03, 14.68], [3.8, 4.03, 14.68], [0.0, 9.39, 14.68], [2.24, 2.68, 15.02], [1.56, 10.74, 15.02], [6.03, 10.74, 15.02], [5.35, 2.68, 15.02], [1.9, 6.71, 16.58], [5.69, 6.71, 16.58], [1.9, 1.34, 16.58], [5.69, 1.34, 16.58], [3.8, 8.05, 16.58], [0.0, 5.37, 16.58], [0.0, 2.2, 16.58], [3.8, 0.48, 16.58], [0.0, 8.53, 16.58], [3.8, 4.89, 16.58], [1.56, 0.0, 18.13], [2.24, 2.68, 18.13], [5.35, 2.68, 18.13], [6.03, 0.0, 18.13], [0.0, 4.03, 18.47], [3.8, 9.39, 18.47], [0.0, 9.39, 18.47], [3.8, 4.03, 18.47], [6.03, 8.05, 18.81], [5.35, 5.37, 18.81], [2.24, 5.37, 18.81], [1.56, 8.05, 18.81], [5.71, 1.35, 20.34], [1.95, 1.37, 20.34], [5.7, 6.71, 20.37], [1.89, 6.7, 20.37], [0.01, 2.68, 20.37], [3.85, 10.72, 20.38], [3.78, 7.54, 20.36], [7.59, 5.85, 20.37], [3.83, 3.17, 20.4], [7.54, 10.25, 20.36], [5.37, 5.39, 21.95], [6.02, 8.18, 21.76], [1.6, 8.06, 21.97], [2.21, 5.35, 21.91], [3.83, 9.31, 22.26], [0.02, 4.02, 22.34], [3.79, 4.09, 22.36], [0.02, 9.38, 22.23], [2.26, 2.71, 22.69], [1.61, 0.09, 22.4], [6.19, 0.05, 22.78], [5.37, 2.75, 22.78], [1.91, 6.57, 24.18], [5.63, 6.48, 24.28], [1.9, 1.22, 24.05], [5.73, 1.4, 24.22], [3.83, 8.13, 24.29], [0.04, 5.28, 24.16], [0.07, 2.07, 24.36], [3.85, 0.48, 24.09], [7.33, 8.3, 24.05], [3.74, 5.06, 24.14], [1.52, 10.14, 24.9], [5.94, 10.64, 25.8], [3.6, 9.62, 25.96], [7.53, 9.3, 25.73], [6.11, 8.05, 26.58], [1.41, 8.02, 26.44], [6.22, 2.21, 46.87], [1.79, 2.35, 46.79], [3.98, 9.63, 46.54], [4.12, 0.88, 45.73], [0.24, 1.23, 46.16], [5.75, 9.05, 45.97], [2.03, 9.24, 45.9], [0.1, 9.81, 45.97], [2.42, 0.4, 44.92], [5.05, 2.59, 44.61], [5.47, 10.59, 44.45], [2.24, 3.14, 44.2], [0.07, 1.56, 43.93], [0.4, 3.56, 43.05], [4.18, 3.78, 43.28], [2.06, 1.26, 43.29], [5.88, 1.29, 43.29], [3.85, 1.36, 42.66], [6.19, 3.09, 42.3], [1.39, 10.52, 42.25], [1.47, 2.48, 41.71], [6.16, 0.41, 41.63], [3.86, 9.48, 41.32], [4.15, 1.0, 40.67], [0.36, 1.0, 40.7], [5.86, 9.37, 40.67], [2.06, 9.37, 40.7], [0.07, 9.48, 40.05], [2.38, 0.41, 39.76], [5.24, 2.47, 39.66], [5.24, 10.52, 39.13], [2.38, 3.09, 39.03], [0.07, 1.43, 38.75], [0.36, 3.69, 38.1], [4.15, 3.68, 38.13], [2.06, 1.32, 38.1], [5.86, 1.32, 38.13], [3.86, 1.43, 37.48], [6.17, 3.09, 37.19], [1.45, 10.53, 37.09], [1.45, 2.47, 36.56], [6.17, 0.41, 36.46], [3.86, 9.48, 36.17], [4.15, 1.0, 35.52], [0.36, 1.0, 35.56], [5.86, 9.37, 35.53], [2.06, 9.37, 35.56], [0.07, 9.48, 34.91], [2.38, 0.41, 34.62], [5.24, 2.47, 34.52], [5.24, 10.52, 33.99], [2.38, 3.09, 33.89], [0.07, 1.43, 33.6], [0.36, 3.69, 32.95], [4.15, 3.68, 32.99], [2.06, 1.32, 32.96], [5.86, 1.32, 32.98], [3.86, 1.43, 32.33], [6.16, 3.03, 32.0], [1.4, 10.51, 32.0], [1.44, 2.43, 31.4], [6.11, 0.42, 31.29], [3.84, 9.56, 30.95], [4.15, 1.12, 30.22], [0.33, 0.91, 30.73], [5.81, 9.38, 30.41], [2.01, 9.39, 30.46], [0.03, 9.53, 29.91], [2.12, 0.42, 29.41], [5.58, 2.28, 29.18], [5.15, 10.45, 28.57], [2.5, 2.98, 28.75], [0.03, 2.45, 27.55], [0.09, 4.3, 25.95], [4.76, 3.9, 27.09], [1.63, 1.51, 27.88], [6.12, 1.14, 27.56], [5.25, 2.21, 26.28], [2.54, 1.31, 26.31], [0.23, 10.71, 27.5], [6.22, 7.58, 46.87], [1.79, 7.72, 46.79], [3.98, 4.26, 46.54], [4.12, 6.24, 45.73], [0.24, 6.6, 46.16], [5.75, 3.69, 45.97], [2.03, 3.87, 45.9], [0.1, 4.45, 45.97], [2.42, 5.77, 44.92], [5.05, 7.96, 44.61], [5.47, 5.22, 44.45], [2.24, 8.51, 44.2], [0.07, 6.93, 43.93], [0.4, 8.93, 43.05], [4.18, 9.14, 43.28], [2.06, 6.63, 43.29], [5.88, 6.66, 43.29], [3.85, 6.73, 42.66], [6.19, 8.46, 42.3], [1.39, 5.15, 42.25], [1.47, 7.84, 41.71], [6.16, 5.78, 41.63], [3.86, 4.11, 41.32], [4.15, 6.37, 40.67], [0.36, 6.37, 40.7], [5.86, 4.0, 40.67], [2.06, 4.0, 40.7], [0.07, 4.11, 40.05], [2.38, 5.77, 39.76], [5.24, 7.84, 39.66], [5.24, 5.15, 39.13], [2.38, 8.46, 39.03], [0.07, 6.79, 38.75], [0.36, 9.06, 38.1], [4.15, 9.05, 38.13], [2.06, 6.69, 38.1], [5.86, 6.69, 38.13], [3.86, 6.8, 37.48], [6.17, 8.46, 37.19], [1.45, 5.16, 37.09], [1.45, 7.84, 36.56], [6.17, 5.78, 36.46], [3.86, 4.11, 36.17], [4.15, 6.37, 35.52], [0.36, 6.37, 35.56], [5.86, 4.0, 35.53], [2.06, 4.0, 35.56], [0.07, 4.11, 34.91], [2.38, 5.77, 34.62], [5.24, 7.84, 34.52], [5.24, 5.15, 33.99], [2.38, 8.46, 33.89], [0.07, 6.79, 33.6], [0.36, 9.06, 32.95], [4.15, 9.05, 32.99], [2.06, 6.69, 32.96], [5.86, 6.69, 32.98], [3.86, 6.8, 32.33], [6.11, 8.49, 32.06], [1.53, 5.13, 31.95], [1.41, 7.84, 31.43], [6.15, 5.71, 31.36], [3.9, 3.98, 30.98], [4.24, 6.22, 30.41], [0.31, 6.26, 30.41], [5.9, 3.89, 30.27], [2.1, 3.99, 30.38], [0.12, 4.14, 29.84], [2.37, 5.71, 29.43], [5.38, 7.77, 29.46], [5.15, 5.08, 28.91], [2.27, 8.48, 28.83], [0.08, 6.75, 28.43], [0.43, 8.76, 28.31], [4.06, 8.58, 28.55], [2.01, 6.57, 27.72], [5.86, 6.54, 27.78], [3.87, 7.04, 27.34], [1.75, 5.26, 26.5], [6.01, 5.27, 26.43]], "largest_force_eV_per_A": 0.063}, "notes_on_the_results": {"warnings": ["La₂Hf₂O₇'s bare levels, and so the dipole, are those of its partly filled plane, and may be far from a real surface's. So may the line-up, where the crystals hardly bond.", "In the slab of LiTaO₃, the elements' potentials have shifted from the bulk's by amounts that differ by 0.37 eV, and their mean places its edges.", "LiTaO₃'s bare levels, and so the dipole, are those of its partly filled plane, and may be far from a real surface's. So may the line-up, where the crystals hardly bond.", "The joined cell has rearranged, moving an atom of O in LiTaO₃ by 2.2 Å, and another search could end elsewhere.", "Alone, the slab of LiTaO₃ has rearranged, moving an atom of Li by 1.9 Å. Its bare levels are that slab's, and the work is measured against it."]}, "run_times": ["structure search with the learned potential PET-MAD and D3 (270 atoms): 908 s on 16 vCPUs (AMD EPYC).", "r²SCAN+rVV10 potentials and edges of a bulk crystal in our DFT code, 2 runs (10 to 22 atoms): 9 to 17 s each on 16 vCPUs (AMD EPYC, Intel Xeon).", "HSE06 band edges of a bulk crystal in our DFT code (22 atoms): 20 s on 60 vCPUs (AMD EPYC).", "HSE06 band edges of a bulk crystal in our DFT code (10 atoms): 10 s on 16 vCPUs (AMD EPYC).", "r²SCAN+rVV10 relaxation of a slab in our DFT code, 5 runs (110 to 270 atoms): 105 to 977 s each on 16 vCPUs (AMD EPYC, Intel Xeon).", "r²SCAN+rVV10 single point of a slab in our DFT code, 5 runs (110 to 270 atoms): 75 to 371 s each on 16 vCPUs (AMD EPYC)."]}